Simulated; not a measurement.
{"film": "amorphous InGaZnO₄ of low density (5.53 g/cm³)", "defect": "an oxygen vacancy", "series": "Oxygen vacancies in amorphous InGaZnO₄ of low density (5.53 g/cm³), from site to site", "method": "Plane-wave PAW DFT in our DFT code, at the one k-point (¼, ¼, ¼) and at the film's own fixed lattice. r²SCAN found the structures, with the middle of a smooth cutoff at 330 eV in the searches and then at 540 eV. HSE06, DD-PBE0 and HISS are single points at those structures, at 510 eV. DD-PBE0 has 1/ε∞ = 0.292 of exact exchange, by the film's calculated ε∞, and HISS is a double range-separated hybrid. An even number of electrons was relaxed without spin, and then tested for a lower magnetic state in r²SCAN, but in the hybrids only at saddles with a narrow gap. \"HSE06, relaxed\" is no single point, but has each structure converged again in HSE06. At each charge DFT relaxed starting structures about the site, and for a full shell that stayed there a learned potential proposed more. The lowest form at the site was taken, which needn't be the lowest in the cell. Where hops were searched, it then settled, step by step, into any lower minimum that it reaches with its electrons kept, either over less than 0.2 eV or, if that minimum is no hop away, by a way no higher than its lowest hop. Values are for the settled form unless they say otherwise. A vacancy lies at that O site of the perfect film which is left over when all O are matched to those by the least movement, so it can move while trapped electrons stay on some of the same metals. An ionised one often settles at another site, and its main level then includes that move. Annealing, which wasn't done, would let an ionised one find lower sites and the glass close up further about it, and so raise its levels. A hop moves an O or H by over 1.5 Å to another site, or changes what an H is bonded to. It keeps any trapped electrons at every minimum and saddle on its way, and in r²SCAN has a barrier back of at least 0.15 eV. Its barrier is r²SCAN's highest saddle over the start, with no zero-point energy or correction for images. Where it has several, those within 0.1 eV of that one were tested too, and some lower ones, as where its prefactor is large. Its rate adds the waiting time over any of them that lengthens the wait by a quarter or more in some method. An untested one may still be the slowest. A rate is along that one way, and counts no time in any minimum but the start. A hop's end may fall further. A single hop may be undone, so these aren't the activation energies of diffusion. Climbing-image nudged elastic bands (NEBs) ran towards the likeliest neighbouring minima. A saddle was sought at each hump, and any that converged was relaxed down both sides, until saddles, or NEBs with no hump, joined the two ends, or a few rounds had run. The lowest hops found are given, with each sort of end in turn. Rates are from harmonic transition-state theory with quantum modes and no thermal expansion, times Skodje and Truhlar's tunnelling factor for a parabolic barrier. A prefactor is one saddle's rate divided by exp(−barrier/kT), so it includes the zero-point energy, which the barrier leaves out. Every method's rate has r²SCAN's prefactor, in which any other mode within 15 cm⁻¹ of zero counts as 15. The modes are the whole cell's, at the lower cutoff. Structures and charges are r²SCAN's. In, Ga and Zn count as bonded to O within 2.65, 2.35 and 2.5 Å, and to H within 2.45, 2.2 and 2.25. A bond to O is broken or made if it passes that by 0.15 Å on both sides. Coordinates are in Å from the O, the vacant site, the H or the middle of two H.", "film's_making": "The film is modelled by 8 cubic, periodic and stoichiometric cells of 168 atoms, with no surface and no hydrogen of their own. A learned potential cooled each from a melt, at 10 K/ps from 1,900 to 700 K, in a swollen box that it then released, which left it less dense, with wider voids. r²SCAN relaxed the cells to zero pressure, though a cube keeps a shear stress of about 1 GPa, and aged them: it put a vacancy (neutral, and +2) or a proton at each O, or a hydride beside each metal atom, relaxed, undid that and relaxed again, and kept any form that was over 0.04 eV lower with no O–O or metal–metal bond. A wider search can still find lower ones. A sputtered or ALD film isn't made so, and its structure may differ.", "known_errors": "At 34 sites r²SCAN's search was repeated with twice the effort and another seed. Of their 50 lowest barriers, 37 stayed within 0.05 eV. The rest moved by a median of 24%, and three several-fold, mostly as the defect began in another form. At the full cutoff and with opposite finite differences, 12 hops' r²SCAN prefactors moved by 0.08 of a decade (root mean square; 20%), but the harmonic approximation itself wasn't tested. Converged again in cells eight times as large, in r²SCAN at the lower cutoff, 61 barriers moved by 0.10 eV (root mean square; 12% of their mean), and most where the defect rearranges the film widely. Nine more had saddles whose filled level lay over r²SCAN's conduction edge or within 0.3 eV of it, and at least four of those ionised. Even with their electrons kept at the defect, the nine fell by 25% on average (17% in HSE06 at those structures), and two by over 75%. At the same structures, 31 r²SCAN barriers differed in VASP by 0.05 eV (root mean square; 6%). Against the RPA at the same structures, 36 barriers of defects with H were on average 12% lower in r²SCAN, and 7 to 8% in HSE06 and DD-PBE0, while HISS's scattered by 12%. For 24 of bare vacancies, the root mean square difference was 5% in HSE06 and DD-PBE0, 10% in r²SCAN and 14% in HISS. ", "lab_check": "We found no measured barrier or rate that is known to be this defect's, so these values are unchecked. Models of films' anneals and transistors' drift that were built on like calculations have missed their tests against measurements.", "cell": {"atoms": "In24 Ga24 Zn24 O96", "side_Å": 13.14, "film's_density_g/cm³": 5.53}, "site": "cell 7, site 147 (GaZn2), an O that was chosen at random, apart from its cell's others", "charges": [{"charge": "+2", "start": {"vacant_O_site_in_the_perfect_film": {"its_metals_(and_how_many_O_each_has)": "Ga at 1.82 Å (4 O), Zn at 1.87 Å (4 O), Zn at 1.98 Å (4 O)", "Bader_charge_e": -1.29, "electron's_potential_energy_over_the_mean_at_O_eV": 0.23}}, "search": "12 relaxations at neighbouring places, 28 NEBs and 28 saddles", "hops": [{"hop": "the vacancy moves", "saddles_on_the_way": 1, "at_the_highest": "a rearrangement on the way", "film's_change": {"furthest_move": "O by 1.94 Å", "move_over_0.5_Å": "3 O, 3 Zn and 1 In", "bonds_broken": "1 In–O and 1 Zn–O", "bonds_made": "1 In–O and 2 Zn–O"}, "saddle": {"its_unstable_mode_moves_most": "O", "moving_O's_metals": "Ga at 1.78 Å (4 O), Zn at 1.82 Å (3 O)", "atoms_within_3.5_Å_of_the_moving_O_xyz": "O 0.00 0.00 0.00; Ga -0.72 0.57 1.53; Zn -0.42 -1.56 -0.83; O 0.61 1.59 2.26; Ga 1.47 2.49 0.93; Zn 2.99 -0.19 0.57; O -1.47 -0.66 2.60; O 0.21 3.07 -0.24; O -2.45 -1.97 -0.33; O 2.78 1.56 0.06; O -2.12 2.13 1.47; O 1.33 -0.37 -3.19", "imaginary_wavenumber_cm⁻¹": 53}, "end": {"metals_about_the_emptied_site": "Ga3"}, "end_over_the_start_eV": {"r²SCAN": 0.3, "HSE06": 0.29, "DD-PBE0": 0.29, "HISS": 0.3, "HSE06, relaxed": 0.29}, "barrier_eV": {"r²SCAN": 0.58, "HSE06": 0.56, "DD-PBE0": 0.55, "HISS": 0.54, "HSE06, relaxed": 0.56}, "barrier's_range_across_methods": {"eV": 0.04, "percent_of_their_mean": 7}, "zero-point_change_eV": -0.02, "rates": {"100 °C": {"prefactor_THz": 36.0, "log10_of_the_rate_per_second": {"r²SCAN": 5.7, "HSE06": 6.0, "DD-PBE0": 6.1, "HISS": 6.2, "HSE06, relaxed": 6.0}, "range_in_decades": 0.5}, "250 °C": {"prefactor_THz": 38.0, "log10_of_the_rate_per_second": {"r²SCAN": 8.0, "HSE06": 8.2, "DD-PBE0": 8.2, "HISS": 8.3, "HSE06, relaxed": 8.2}, "range_in_decades": 0.4}, "400 °C": {"prefactor_THz": 39.0, "log10_of_the_rate_per_second": {"r²SCAN": 9.2, "HSE06": 9.4, "DD-PBE0": 9.4, "HISS": 9.5, "HSE06, relaxed": 9.4}, "range_in_decades": 0.3}}}, {"hop": "the vacancy moves", "saddles_on_the_way": 4, "at_the_highest": "a rearrangement on the way", "film's_change": {"furthest_move": "O by 1.60 Å", "move_over_0.5_Å": "10 O, 2 Ga and 1 Zn", "bonds_broken": "1 In–O, 2 Ga–O and 3 Zn–O", "bonds_made": "1 In–O, 5 Ga–O and 1 Zn–O"}, "saddle": {"its_unstable_mode_moves_most": "O", "moving_O's_metals": "Ga at 1.81 Å (4 O), Ga at 1.84 Å (4 O)", "atoms_within_3.5_Å_of_the_moving_O_xyz": "O 0.00 0.00 0.00; Ga 1.21 0.10 1.34; Ga -1.23 1.35 -0.19; O -2.35 0.97 1.19; Zn 2.16 1.20 -1.39; O 2.78 0.58 0.40; O -0.44 2.96 0.20; O -0.56 -2.51 -1.60; O 1.15 1.58 2.45; In -2.00 -0.75 2.39; O -2.24 1.49 -1.75; O 1.67 -1.17 2.59; Ga 0.72 -3.22 -0.59; O 2.65 -0.44 -2.20; Zn -1.85 0.08 -2.96", "imaginary_wavenumber_cm⁻¹": 100}, "end": {"metals_about_the_emptied_site": "InGa2"}, "end_over_the_start_eV": {"r²SCAN": 0.76, "HSE06": 0.68, "DD-PBE0": 0.69, "HISS": 0.74, "HSE06, relaxed": 0.63}, "barrier_eV": {"r²SCAN": 0.94, "HSE06": 0.85, "DD-PBE0": 0.85, "HISS": 0.86, "HSE06, relaxed": 0.82}, "barrier's_range_across_methods": {"eV": 0.12, "percent_of_their_mean": 13}, "zero-point_change_eV": 0.0, "rates": {"100 °C": {"prefactor_THz": 17.0, "log10_of_the_rate_per_second": {"r²SCAN": 0.5, "HSE06": 1.8, "DD-PBE0": 1.8, "HISS": 1.6, "HSE06, relaxed": 2.1}, "range_in_decades": 1.6}, "250 °C": {"prefactor_THz": 19.0, "log10_of_the_rate_per_second": {"r²SCAN": 4.2, "HSE06": 5.1, "DD-PBE0": 5.1, "HISS": 5.0, "HSE06, relaxed": 5.3}, "range_in_decades": 1.1}, "400 °C": {"prefactor_THz": 20.0, "log10_of_the_rate_per_second": {"r²SCAN": 6.3, "HSE06": 7.0, "DD-PBE0": 7.0, "HISS": 6.8, "HSE06, relaxed": 7.1}, "range_in_decades": 0.9}}}, {"hop": "the vacancy moves", "saddles_on_the_way": 1, "film's_change": {"furthest_move": "O by 1.69 Å", "move_over_0.5_Å": "7 O, 1 Zn, 2 Ga and 1 In", "bonds_broken": "3 In–O, 2 Ga–O and 5 Zn–O", "bonds_made": "1 In–O, 4 Ga–O and 1 Zn–O"}, "saddle": {"its_unstable_mode_moves_most": "O", "moving_O's_metals": "Zn at 1.83 Å (3 O), Ga at 1.83 Å (5 O)", "atoms_within_3.5_Å_of_the_moving_O_xyz": "O 0.00 0.00 0.00; Zn 1.33 -1.19 0.38; Ga -0.26 1.74 0.50; Zn 0.76 1.38 -2.09; Ga -2.33 -0.32 1.19; O -1.79 1.31 1.70; O -1.50 2.39 -0.67; O 1.23 2.61 -0.64; O -3.07 -0.64 -0.44; O 1.82 -2.85 -0.42; O 0.36 2.76 1.97; O 1.98 -1.88 2.11", "imaginary_wavenumber_cm⁻¹": 173}, "end": {"metals_about_the_emptied_site": "InGaZn2"}, "end_over_the_start_eV": {"r²SCAN": 0.57, "HSE06": 0.56, "DD-PBE0": 0.57, "HISS": 0.54, "HSE06, relaxed": 0.54}, "barrier_eV": {"r²SCAN": 1.19, "HSE06": 1.21, "DD-PBE0": 1.24, "HISS": 1.31, "HSE06, relaxed": 1.19}, "barrier's_range_across_methods": {"eV": 0.11, "percent_of_their_mean": 9}, "zero-point_change_eV": -0.06, "rates": {"100 °C": {"prefactor_THz": 6300.0, "log10_of_the_rate_per_second": {"r²SCAN": -0.3, "HSE06": -0.6, "DD-PBE0": -1.0, "HISS": -1.8, "HSE06, relaxed": -0.3}, "range_in_decades": 1.6}, "250 °C": {"prefactor_THz": 5800.0, "log10_of_the_rate_per_second": {"r²SCAN": 4.3, "HSE06": 4.1, "DD-PBE0": 3.8, "HISS": 3.2, "HSE06, relaxed": 4.3}, "range_in_decades": 1.1}, "400 °C": {"prefactor_THz": 5700.0, "log10_of_the_rate_per_second": {"r²SCAN": 6.8, "HSE06": 6.7, "DD-PBE0": 6.4, "HISS": 6.0, "HSE06, relaxed": 6.8}, "range_in_decades": 0.9}}, "notes": ["Its prefactor is unusually large, as the modes are much softer at the saddle. The harmonic rate may be too high."]}]}, {"charge": "0", "start": {"vacant_O_site_in_the_perfect_film": {"its_metals_(and_how_many_O_each_has)": "Ga at 1.82 Å (4 O), Zn at 1.87 Å (4 O), Zn at 1.98 Å (4 O)", "Bader_charge_e": -1.29, "electron's_potential_energy_over_the_mean_at_O_eV": 0.23}, "trapped_electrons": {"of_the_highest_filled_level": "Zn with 3 O has 25% (and gains 0.50 e), Ga with 3 O has 22% (and gains 0.66 e)", "closest_of_those_metals": "Zn–Ga at 2.42 Å, against 3.07 in the perfect film"}}, "search": "13 relaxations at neighbouring places, 20 NEBs and 21 saddles", "ionising": "It can give electrons to the conduction band. In r²SCAN the lowest such way found has its top 1.42 eV over the start. That is only an upper bound, and has no rate, since the band lies well over its true edge at this k-point.", "hops": [{"hop": "the vacancy moves", "saddles_on_the_way": 1, "film's_change": {"furthest_move": "O by 3.00 Å", "move_over_0.5_Å": "2 O, 1 Zn and 1 Ga", "bonds_broken": "1 In–O, 2 Ga–O and 2 Zn–O", "bonds_made": "2 Ga–O and 3 Zn–O"}, "saddle": {"its_unstable_mode_moves_most": "Ga", "moving_O's_metals": "Ga at 1.87 Å (4 O), Ga at 1.93 Å (4 O), Zn at 2.05 Å (4 O)", "atoms_within_3.5_Å_of_the_moving_O_xyz": "O 0.00 0.00 0.00; Ga 1.02 -0.09 1.57; Ga -1.49 1.22 -0.21; Zn 1.51 0.79 -1.15; O 2.60 0.36 0.65; O -2.45 0.55 1.19; Zn -1.41 -0.69 -2.36; O -0.69 2.80 0.40; O -0.60 -2.57 -1.58; O 0.91 1.37 2.69; O 2.44 -0.68 -1.99; Ga 0.59 -3.35 -0.46; O 1.51 2.60 -1.70; O 1.44 -1.38 2.83; In -2.11 -1.04 2.55", "imaginary_wavenumber_cm⁻¹": 90}, "end": {"trapped_electrons": {"of_the_highest_filled_level": "Ga with 3 O has 25% (and gains 0.73 e), In with 4 O has 16% (and gains 0.47 e)", "closest_of_those_metals": "Ga–In at 2.60 Å, against 3.29 in the perfect film"}, "metals_about_the_emptied_site": "InGa2"}, "end_over_the_start_eV": {"r²SCAN": -0.34, "HSE06": -0.47, "DD-PBE0": -0.5, "HISS": -0.56, "HSE06, relaxed": -0.46}, "barrier_eV": {"r²SCAN": 1.41, "HSE06": 1.54, "DD-PBE0": 1.7, "HISS": 1.97, "HSE06, relaxed": 1.56}, "barrier's_range_across_methods": {"eV": 0.56, "percent_of_their_mean": 35}, "zero-point_change_eV": -0.05, "rates": {"100 °C": {"prefactor_THz": 100.0, "log10_of_the_rate_per_second": {"DD-PBE0": -9.0}}, "250 °C": {"prefactor_THz": 84.0, "log10_of_the_rate_per_second": {"DD-PBE0": -2.5}}, "400 °C": {"prefactor_THz": 77.0, "log10_of_the_rate_per_second": {"DD-PBE0": 1.1}}}, "notes": ["At the saddle, in r²SCAN, HSE06, HISS and relaxed HSE06, the highest filled level lies over the conduction edge or within 0.3 eV of it, so in a larger cell the band may take its electrons."]}]}], "note_on_the_runs": "A run of rough relaxations has up to four, with the time of all and the steps of the longest.", "run_times": ["rough r²SCAN relaxations of a search, in our DFT code, 7 runs (167 atoms): 48 to 473 s each on 8 vCPUs (AMD EPYC).", "rough r²SCAN bands, with their saddles and descents, in our DFT code, 48 runs (167 atoms): 129 to 1,840 s each on 8 vCPUs (AMD EPYC, Intel Xeon).", "r²SCAN saddle search and single point, in our DFT code, 5 runs (167 atoms): 269 to 575 s each on 8 vCPUs (AMD EPYC).", "single points in HSE06, DD-PBE0, HISS, with the search for lower states, in our DFT code, 8 runs (167 atoms): 38 to 131 s each on one H200.", "HSE06 saddle search and single point, in our DFT code, 4 runs (167 atoms): 29 to 78 s each on one H200.", "r²SCAN relaxation and single point, in our DFT code, 4 runs (167 atoms): 236 to 341 s each on 8 vCPUs (AMD EPYC).", "HSE06 relaxation and single point, in our DFT code, 4 runs (167 atoms): 25 to 28 s each on one H200.", "the whole cell's rough r²SCAN force constants, by finite differences, in our DFT code, 5 runs (167 atoms): 164 to 409 s each on one H200.", "the whole cell's rough r²SCAN force constants, by finite differences, in our DFT code (167 atoms): 205 s on one H100."]}